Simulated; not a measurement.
{"material": "I4/mmm SrGa₄(101) on P-3m1 Ge₂Sb₂Te₅(0001)", "family": "metals on semiconductors and insulators", "design": {"substrate": "Ge2Sb2Te5", "film": "SrGa4", "fit": 1}, "method": "One abrupt interface between two stoichiometric slabs in vacuum, at 0 K, with the film strained to the substrate. Indices are on the axes of each space group's standard setting. Each crystal was relaxed beforehand in r²SCAN+rVV10 in VASP. The learned potential PET-MAD ranked its faces and endings, and with D3 chose the arrangement, and but for magnetic metals and some other magnets set the film's thinning and inner displacements and each slab's far face, which DFT holds as they are. r²SCAN+rVV10 in our DFT code (PAW, 480 eV, dipole correction) relaxed up to 6 Å on each side of the interface, and the same atoms of each slab alone, for up to three pairs of endings. The values are those of the pair with the highest work of separation less the cost of its two cuts, which is the potential's less what the bare slabs gain in DFT. Band edges are those of the unstrained bulk crystals in HSE06, plus any spin–orbit shift from r²SCAN in VASP, lined up by the atoms' potentials in each slab's middle, and followed to the interface along any field there.", "check_against_measurements": {"summary": "The barriers were compared with published measurements on 249 pairs, whatever face was measured and with a pair's two barriers related by its measured gap, and were 0.45 eV off for electrons and 0.53 for holes (root mean square), with the largest misses on wide gaps. Their differences between two substrates under one metal beat predicting none, though for electrons only narrowly without the gaps of over 5 eV, but those between two metals on one substrate didn't: they were 0.44 eV off against 0.38, though 70% of those measured at 0.2 eV or more had the right sign. The works were compared with those of 62 pairs, mostly from liquid drops on ceramics or glass and then raised by 28% (the median by which the solid metals' calculated surface energies exceed their liquids' measured surface tensions), and were 0.76 J/m² too high on average, most of all on nitrides, SiC and diamond, and their differences were worse than predicting none (1.04 against 0.54 J/m²). The dipole is unchecked. Where two metals' barriers were calculated to differ by 0.65 eV or more, the measured difference was typically a third of that, so a ranking of metals is the calculation's, and may not hold in real contacts. The 25 electron barriers that were calculated at 0.6 eV or less, with 1.5 eV or more for holes, were 0.5 eV too low on average. About a fifth of the library was added after this comparison: most of its magnets, ordered alloys and semimetals, every crystal of over 24 atoms, and those with Pr, Nd or a noble gas. Eleven electron barriers with those metals, seven of them Cr's, were then 0.77 eV off, or 0.43 without Cr on BN, which was 2.2 eV too low. Three more were stopped unfinished.", "properties": {"electron barrier": {"bar": "missed, with an error in a change of substrate of 0.63 eV, against a bar of 0.40 and 1.31 for predicting no change", "least_change_taken_as_resolved": "0.65 eV"}, "hole barrier": {"bar": "missed, with an error in a change of substrate of 0.80 eV, against a bar of 0.40 and 1.71 for predicting no change", "least_change_taken_as_resolved": "0.8 eV"}}, "failed": {"a barrier's change between two metals on one substrate": "an error of 0.44 eV, against a bar of 0.40 and 0.38 for predicting no change", "work of separation": "an error in a change of 1.04 J/m², against a bar of 0.45 and 0.54 for predicting no change"}}, "known_limit": "Against measurements of liquid metals on crystals with a gap, this method's works of separation did worse than predicting no change. They are those of ideal, clean faces, and can be many times the measured ones, above all on diamond, SiC and nitrides.", "warnings": ["Spin–orbit coupling may close or invert Ge₂Sb₂Te₅'s gap, which these edges don't allow for, so they may be out by a few tenths of an eV.", "Ge₂Sb₂Te₅ is a small ordered cell, which stands for a crystal whose mixed atoms are usually disordered. Its gap and band edges may differ from a random one's by a few tenths of an eV.", "Nothing tests how far the two crystals would react in time, or whether this interface could be grown. Other faces, endings or oxygen contents can give very different values."], "caution": "Some of these results are doubtful; see the notes after them.", "substrate": {"formula": "Ge2Sb2Te5", "space_group": "P-3m1", "lattice_lengths_A": [4.243, 4.243, 17.33], "face": "(0001)", "cells_in_the_ending": 1, "outer_planes_before_relaxing": "Te, Sb at 1.7 Å", "on_the_relaxed_bare_face": "each element's outermost atom lies at a depth of 0.0 Å for Te, 1.7 Å for Sb and 5.4 Å for Ge", "hse06_gap_eV": 0.33, "r2scan_rvv10_gap_without_spin_orbit_coupling_eV": 0.37, "spin_orbit_coupling_included": true, "bare_ionisation_energy_eV": 4.68, "bare_electron_affinity_eV": 4.35}, "film": {"formula": "SrGa4", "space_group": "I4/mmm", "lattice_lengths_A": [4.405, 4.405, 10.643], "face": "(101)", "cells_in_the_ending": 1, "outer_planes_before_relaxing": "Sr, Ga at 1.0 Å, Ga at 1.6 Å, Ga at 2.5 Å", "on_the_relaxed_bare_face": "each element's outermost atom lies at a depth of 0.0 Å for Sr and 0.6 Å for Ga", "note": "The lattice lengths are the unstrained crystal's, and the bare levels the strained film's.", "bare_work_function_eV": 2.32}, "fit": "5 cells of SrGa₄(101) on 8 of Ge₂Sb₂Te₅(0001), with [1-3-1] along [11-20], in 124.7 Å² and 219 atoms; the film is strained by +3.1% and −4.7% in the plane and +0.5% along its normal", "values": {"electron_barrier_eV": 0.12, "hole_barrier_eV": 0.22, "work_of_separation_J_per_m2": 0.89, "shortest_distance_across_A": 2.69, "interface_dipole_eV": -2.14}, "standard_errors": {}, "definitions": {"electron_barrier_eV": "The substrate's conduction edge less the Fermi level.", "hole_barrier_eV": "The Fermi level less the substrate's valence edge.", "work_of_separation_J_per_m2": "The energy to part the interface into two relaxed slabs, with the film still strained.", "shortest_distance_across_A": "The shortest distance between an atom of the substrate and one of the film.", "interface_dipole_eV": "How far joining raises the film's levels against the substrate's, from where a common vacuum level puts them."}, "search": ["the learned potential PET-MAD, with D3's dispersion, relaxed 48 placings of 3 pairs of endings, and has a work of separation of 0.84 J/m² for this one", "Ge₂Sb₂Te₅ ends, before relaxing and in one cell of its face, in Te, Sb at 1.7 Å", "SrGa₄ ends, before relaxing and in one cell of its face, in Sr, Ga at 1.0 Å, Ga at 1.6 Å, Ga at 2.5 Å"], "other_endings": ["in the same DFT with SrGa₄ ending in Ga, Ga at 0.5 Å, Sr at 1.6 Å, Ga at 2.6 Å, which ranks 0.39 J/m² behind: electron barrier 0.21 eV, hole barrier 0.13 eV, dipole −0.38 eV and work of separation 0.58 J/m², with a bare work function of 4.17 eV for SrGa₄ and Ga–Te nearest across (its joined cell's furthest atom, of Te, moved 1.75 Å; less sure, for a rearranged joined cell and the start of a reaction or of mixing)", "in the same DFT with SrGa₄ ending in Ga, Ga at 0.5 Å, Ga at 1.5 Å, Ga at 2.0 Å, which ranks 0.45 J/m² behind: electron barrier −0.05 eV, hole barrier 0.39 eV, dipole +0.25 eV and work of separation 0.45 J/m², with a bare work function of 4.55 eV for SrGa₄ and Ga–Te nearest across (its joined cell's furthest atom, of Ga, moved 0.31 Å; less sure, for charge in r²SCAN's own bands and a negative barrier)"], "bonding": "shortest distance across 2.69 Å (Ga–Te, the film's atom first); contacts within 1.17 times their covalent radii and 0.7 Å of both atoms' shortest: Ga–Te 0.8 per nm² at 2.69 Å, Sr–Te 8.8 per nm² at 3.20–3.56 Å", "structure": {"cell_A": [[8.487, 0.0, 0.0], [0.0, 14.699, 0.0], [0.0, 0.0, 60.48]], "symbols": "Te Sb Te Ge Te Ge Te Sb Te Te Sb Te Ge Te Ge Te Sb Te Te Sb Te Ge Te Ge Te Sb Te Te Sb Te Ge Te Ge Te Sb Te Te Sb Te Ge Te Ge Te Sb Te Te Sb Te Ge Te Ge Te Sb Te Te Sb Te Ge Te Ge Te Sb Te Te Sb Te Ge Te Ge Te Sb Te Te Sb Te Ge Te Ge Te Sb Te Te Sb Te Ge Te Ge Te Sb Te Te Sb Te Ge Te Ge Te Sb Te Te Sb Te Ge Te Ge Te Sb Te Te Sb Te Ge Te Ge Te Sb Te Te Sb Te Ge Te Ge Te Sb Te Te Sb Te Ge Te Ge Te Sb Te Te Sb Te Ge Te Ge Te Sb Te Ga Ga Ga Ga Sr Ga Ga Ga Ga Sr Ga Ga Ga Ga Sr Ga Ga Ga Ga Sr Ga Ga Ga Ga Sr Ga Ga Ga Ga Sr Ga Ga Ga Ga Sr Ga Ga Ga Ga Sr Ga Ga Ga Ga Sr Ga Ga Ga Ga Sr Ga Ga Ga Ga Sr Ga Ga Ga Ga Sr Ga Ga Ga Ga Sr Ga Ga Ga Ga Sr Ga Ga Ga Ga Sr", "substrate_atoms": 144, "positions_from_the_learned_potential_A": [[2.12, 1.23, 7.53], [0.01, 0.0, 9.24], [0.0, 2.45, 11.25], [2.12, 1.22, 12.91], [0.0, 0.0, 14.63], [8.49, 2.45, 16.35], [2.12, 1.22, 18.01], [0.0, 0.0, 20.04], [8.49, 2.45, 21.74], [2.12, 1.22, 24.85], [0.0, 0.0, 26.55], [8.49, 2.45, 28.58], [2.12, 1.22, 30.24], [0.0, 0.0, 31.96], [8.49, 2.45, 33.68], [2.16, 1.28, 35.5], [0.04, 14.65, 37.39], [8.48, 2.42, 39.12], [6.37, 1.23, 7.53], [4.25, 0.0, 9.24], [4.25, 2.45, 11.25], [6.36, 1.22, 12.91], [4.24, 0.0, 14.63], [4.24, 2.45, 16.35], [6.36, 1.22, 18.01], [4.24, 0.0, 20.04], [4.24, 2.45, 21.74], [6.36, 1.22, 24.85], [4.24, 0.0, 26.55], [4.24, 2.45, 28.58], [6.36, 1.22, 30.24], [4.24, 0.0, 31.96], [4.24, 2.45, 33.68], [6.35, 1.19, 35.42], [4.28, 0.0, 37.32], [4.26, 2.42, 39.2], [4.25, 4.9, 7.53], [2.13, 3.68, 9.24], [2.12, 6.13, 11.25], [4.24, 4.9, 12.91], [2.12, 3.67, 14.63], [2.12, 6.12, 16.35], [4.24, 4.9, 18.01], [2.12, 3.67, 20.04], [2.12, 6.12, 21.74], [4.24, 4.9, 24.85], [2.12, 3.67, 26.55], [2.12, 6.12, 28.58], [4.24, 4.9, 30.24], [2.12, 3.67, 31.96], [2.12, 6.12, 33.68], [4.26, 4.86, 35.38], [2.05, 3.7, 37.37], [1.83, 6.28, 40.05], [2.12, 8.58, 7.53], [0.01, 7.35, 9.24], [0.0, 9.8, 11.25], [2.12, 8.57, 12.91], [8.49, 7.35, 14.63], [8.49, 9.8, 16.35], [2.12, 8.57, 18.01], [8.49, 7.35, 20.04], [8.49, 9.8, 21.74], [2.12, 8.57, 24.85], [8.49, 7.35, 26.55], [8.49, 9.8, 28.58], [2.12, 8.57, 30.24], [8.49, 7.35, 31.96], [8.49, 9.8, 33.68], [2.1, 8.62, 35.33], [0.12, 7.24, 37.53], [0.0, 9.82, 39.13], [0.0, 4.9, 7.53], [6.37, 3.68, 9.24], [6.37, 6.13, 11.25], [0.0, 4.9, 12.91], [6.36, 3.67, 14.63], [6.36, 6.12, 16.35], [0.0, 4.9, 18.01], [6.36, 3.67, 20.04], [6.36, 6.12, 21.74], [0.0, 4.9, 24.85], [6.36, 3.67, 26.55], [6.36, 6.12, 28.58], [0.0, 4.9, 30.24], [6.36, 3.67, 31.96], [6.36, 6.12, 33.68], [8.48, 4.88, 35.46], [6.33, 3.65, 37.31], [6.23, 6.17, 38.89], [6.37, 8.58, 7.53], [4.25, 7.35, 9.24], [4.25, 9.8, 11.25], [6.36, 8.57, 12.91], [4.24, 7.35, 14.63], [4.24, 9.8, 16.35], [6.36, 8.57, 18.01], [4.24, 7.35, 20.04], [4.24, 9.8, 21.74], [6.36, 8.57, 24.85], [4.24, 7.35, 26.55], [4.24, 9.8, 28.58], [6.36, 8.57, 30.24], [4.24, 7.35, 31.96], [4.24, 9.8, 33.68], [6.38, 8.51, 35.5], [4.08, 7.34, 37.24], [4.26, 9.83, 38.85], [4.25, 12.25, 7.53], [2.13, 11.03, 9.24], [2.12, 13.48, 11.25], [4.24, 12.25, 12.91], [2.12, 11.02, 14.63], [2.12, 13.47, 16.35], [4.24, 12.25, 18.01], [2.12, 11.02, 20.04], [2.12, 13.47, 21.74], [4.24, 12.25, 24.85], [2.12, 11.02, 26.55], [2.12, 13.47, 28.58], [4.24, 12.25, 30.24], [2.12, 11.02, 31.96], [2.12, 13.47, 33.68], [4.25, 12.26, 35.39], [2.08, 11.06, 37.29], [2.15, 13.44, 39.13], [0.0, 12.25, 7.53], [6.37, 11.03, 9.24], [6.37, 13.48, 11.25], [8.49, 12.25, 12.91], [6.36, 11.02, 14.63], [6.36, 13.47, 16.35], [8.49, 12.25, 18.01], [6.36, 11.02, 20.04], [6.36, 13.47, 21.74], [8.49, 12.25, 24.85], [6.36, 11.02, 26.55], [6.36, 13.47, 28.58], [8.49, 12.25, 30.24], [6.36, 11.02, 31.96], [6.36, 13.47, 33.68], [8.48, 12.29, 35.34], [6.45, 11.0, 37.26], [6.48, 13.4, 39.15], [2.7, 7.49, 52.95], [3.71, 5.25, 52.53], [2.06, 3.56, 51.7], [4.73, 7.02, 50.9], [1.63, 6.45, 49.89], [3.63, 8.95, 49.0], [4.6, 6.51, 48.32], [3.11, 4.76, 47.41], [0.68, 5.28, 46.8], [2.67, 7.79, 45.84], [3.02, 4.32, 44.85], [0.56, 4.84, 44.19], [4.16, 5.99, 43.29], [1.77, 6.66, 42.8], [7.25, 6.29, 41.89], [6.09, 4.55, 52.95], [7.1, 2.31, 52.53], [5.46, 0.62, 51.7], [8.12, 4.08, 50.9], [5.03, 3.51, 49.89], [7.03, 6.01, 49.0], [7.99, 3.57, 48.32], [6.51, 1.82, 47.41], [4.07, 2.34, 46.79], [6.09, 4.83, 45.86], [6.39, 1.41, 44.84], [3.93, 1.92, 44.15], [7.5, 3.07, 43.24], [5.12, 3.73, 42.66], [2.04, 3.31, 41.65], [4.4, 13.37, 52.95], [5.4, 11.13, 52.53], [3.76, 9.44, 51.7], [6.42, 12.9, 50.9], [3.33, 12.33, 49.89], [5.33, 0.13, 49.0], [6.29, 12.39, 48.32], [4.81, 10.64, 47.41], [2.36, 11.17, 46.8], [4.37, 13.66, 45.81], [4.64, 10.27, 44.83], [2.16, 10.78, 44.16], [5.76, 11.88, 43.18], [3.36, 12.52, 42.6], [0.23, 12.16, 41.61], [1.0, 1.61, 52.95], [2.01, 14.07, 52.53], [0.37, 12.38, 51.7], [3.03, 1.14, 50.9], [8.42, 0.57, 49.89], [1.94, 3.07, 49.0], [2.9, 0.63, 48.32], [1.42, 13.58, 47.41], [7.45, 14.1, 46.79], [0.99, 1.89, 45.82], [1.26, 13.2, 44.81], [7.28, 13.68, 44.13], [2.39, 0.14, 43.2], [8.48, 0.78, 42.62], [5.38, 0.43, 41.7], [7.79, 10.43, 52.95], [0.31, 8.19, 52.53], [7.16, 6.5, 51.7], [1.33, 9.96, 50.9], [6.73, 9.39, 49.89], [0.24, 11.89, 49.0], [1.2, 9.45, 48.32], [8.21, 7.7, 47.41], [5.76, 8.23, 46.82], [7.75, 10.73, 45.82], [8.03, 7.33, 44.9], [5.6, 7.84, 44.21], [0.64, 8.97, 43.3], [6.75, 9.59, 42.59], [3.61, 9.04, 41.84]], "relaxed_positions_A": [[2.12, 1.23, 7.53], [0.01, 0.0, 9.24], [0.0, 2.45, 11.25], [2.12, 1.22, 12.91], [0.0, 0.0, 14.63], [8.49, 2.45, 16.35], [2.12, 1.22, 18.01], [0.0, 0.0, 20.04], [8.49, 2.45, 21.74], [2.12, 1.22, 24.85], [0.0, 0.0, 26.55], [8.49, 2.45, 28.58], [2.12, 1.22, 30.24], [0.0, 0.0, 31.96], [8.49, 2.45, 33.68], [2.15, 1.15, 35.36], [0.04, 14.71, 37.4], [8.45, 2.54, 39.14], [6.37, 1.23, 7.53], [4.25, 0.0, 9.24], [4.25, 2.45, 11.25], [6.36, 1.22, 12.91], [4.24, 0.0, 14.63], [4.24, 2.45, 16.35], [6.36, 1.22, 18.01], [4.24, 0.0, 20.04], [4.24, 2.45, 21.74], [6.36, 1.22, 24.85], [4.24, 0.0, 26.55], [4.24, 2.45, 28.58], [6.36, 1.22, 30.24], [4.24, 0.0, 31.96], [4.24, 2.45, 33.68], [6.37, 1.19, 35.4], [4.26, 0.06, 37.26], [4.22, 2.41, 39.19], [4.25, 4.9, 7.53], [2.13, 3.68, 9.24], [2.12, 6.13, 11.25], [4.24, 4.9, 12.91], [2.12, 3.67, 14.63], [2.12, 6.12, 16.35], [4.24, 4.9, 18.01], [2.12, 3.67, 20.04], [2.12, 6.12, 21.74], [4.24, 4.9, 24.85], [2.12, 3.67, 26.55], [2.12, 6.12, 28.58], [4.24, 4.9, 30.24], [2.12, 3.67, 31.96], [2.12, 6.12, 33.68], [4.26, 4.86, 35.34], [1.9, 3.89, 37.34], [2.5, 6.15, 40.63], [2.12, 8.58, 7.53], [0.01, 7.35, 9.24], [0.0, 9.8, 11.25], [2.12, 8.57, 12.91], [8.49, 7.35, 14.63], [8.49, 9.8, 16.35], [2.12, 8.57, 18.01], [8.49, 7.35, 20.04], [8.49, 9.8, 21.74], [2.12, 8.57, 24.85], [8.49, 7.35, 26.55], [8.49, 9.8, 28.58], [2.12, 8.57, 30.24], [8.49, 7.35, 31.96], [8.49, 9.8, 33.68], [2.11, 8.63, 35.25], [1.26, 6.62, 38.13], [0.05, 9.8, 39.2], [0.0, 4.9, 7.53], [6.37, 3.68, 9.24], [6.37, 6.13, 11.25], [0.0, 4.9, 12.91], [6.36, 3.67, 14.63], [6.36, 6.12, 16.35], [0.0, 4.9, 18.01], [6.36, 3.67, 20.04], [6.36, 6.12, 21.74], [0.0, 4.9, 24.85], [6.36, 3.67, 26.55], [6.36, 6.12, 28.58], [0.0, 4.9, 30.24], [6.36, 3.67, 31.96], [6.36, 6.12, 33.68], [8.45, 4.81, 35.33], [6.26, 3.82, 37.43], [6.21, 6.26, 38.86], [6.37, 8.58, 7.53], [4.25, 7.35, 9.24], [4.25, 9.8, 11.25], [6.36, 8.57, 12.91], [4.24, 7.35, 14.63], [4.24, 9.8, 16.35], [6.36, 8.57, 18.01], [4.24, 7.35, 20.04], [4.24, 9.8, 21.74], [6.36, 8.57, 24.85], [4.24, 7.35, 26.55], [4.24, 9.8, 28.58], [6.36, 8.57, 30.24], [4.24, 7.35, 31.96], [4.24, 9.8, 33.68], [6.42, 8.6, 35.3], [3.97, 7.35, 37.2], [4.26, 9.76, 38.9], [4.25, 12.25, 7.53], [2.13, 11.03, 9.24], [2.12, 13.48, 11.25], [4.24, 12.25, 12.91], [2.12, 11.02, 14.63], [2.12, 13.47, 16.35], [4.24, 12.25, 18.01], [2.12, 11.02, 20.04], [2.12, 13.47, 21.74], [4.24, 12.25, 24.85], [2.12, 11.02, 26.55], [2.12, 13.47, 28.58], [4.24, 12.25, 30.24], [2.12, 11.02, 31.96], [2.12, 13.47, 33.68], [4.27, 12.24, 35.39], [2.05, 11.03, 37.41], [2.17, 13.46, 39.14], [0.0, 12.25, 7.53], [6.37, 11.03, 9.24], [6.37, 13.48, 11.25], [8.49, 12.25, 12.91], [6.36, 11.02, 14.63], [6.36, 13.47, 16.35], [8.49, 12.25, 18.01], [6.36, 11.02, 20.04], [6.36, 13.47, 21.74], [8.49, 12.25, 24.85], [6.36, 11.02, 26.55], [6.36, 13.47, 28.58], [8.49, 12.25, 30.24], [6.36, 11.02, 31.96], [6.36, 13.47, 33.68], [8.5, 12.28, 35.39], [6.5, 10.86, 37.23], [6.46, 13.4, 39.1], [2.67, 7.54, 53.05], [3.68, 5.3, 52.63], [2.03, 3.61, 51.8], [4.7, 7.07, 51.0], [1.6, 6.5, 49.99], [3.6, 8.99, 49.1], [4.57, 6.56, 48.43], [3.08, 4.81, 47.52], [0.63, 5.3, 46.88], [2.65, 7.83, 46.0], [3.0, 4.22, 44.99], [0.55, 4.78, 44.31], [4.1, 5.99, 43.52], [1.65, 6.73, 43.12], [7.18, 6.2, 41.92], [6.06, 4.6, 53.05], [7.07, 2.36, 52.63], [5.43, 0.67, 51.8], [8.09, 4.13, 51.0], [5.0, 3.56, 49.99], [7.0, 6.05, 49.1], [7.96, 3.62, 48.43], [6.48, 1.87, 47.52], [4.02, 2.38, 46.9], [6.06, 4.84, 46.0], [6.38, 1.36, 44.94], [3.94, 1.87, 44.24], [7.46, 3.08, 43.34], [5.05, 3.74, 42.83], [2.0, 3.13, 41.78], [4.37, 13.42, 53.05], [5.37, 11.18, 52.63], [3.73, 9.49, 51.8], [6.39, 12.95, 51.0], [3.3, 12.38, 49.99], [5.3, 0.17, 49.1], [6.26, 12.43, 48.43], [4.78, 10.69, 47.52], [2.31, 11.22, 46.91], [4.34, 13.66, 45.94], [4.63, 10.23, 44.95], [2.16, 10.75, 44.27], [5.71, 11.89, 43.29], [3.3, 12.53, 42.77], [0.18, 12.14, 41.59], [0.97, 1.66, 53.05], [1.98, 14.12, 52.63], [0.34, 12.43, 51.8], [3.0, 1.19, 51.0], [8.39, 0.62, 49.99], [1.91, 3.11, 49.1], [2.87, 0.68, 48.43], [1.39, 13.63, 47.52], [7.41, 14.13, 46.88], [0.96, 1.89, 45.96], [1.24, 13.16, 44.93], [7.28, 13.62, 44.21], [2.35, 0.14, 43.33], [8.42, 0.76, 42.83], [5.35, 0.4, 41.72], [7.76, 10.48, 53.05], [0.28, 8.24, 52.63], [7.12, 6.55, 51.8], [1.3, 10.01, 51.0], [6.7, 9.44, 49.99], [0.21, 11.93, 49.1], [1.17, 9.5, 48.43], [8.18, 7.75, 47.52], [5.73, 8.26, 46.92], [7.72, 10.74, 45.95], [8.01, 7.27, 45.01], [5.62, 7.81, 44.3], [0.57, 9.02, 43.43], [6.7, 9.59, 42.75], [3.58, 9.06, 41.95]], "largest_force_eV_per_A": 0.073}, "notes_on_the_results": {"warnings": ["The joined cell has rearranged, moving an atom of Sb in Ge₂Sb₂Te₅ by 1.6 Å, and another search could end elsewhere.", "The crystals have begun to react or mix, and the values include that. These atoms have lost at least half of their shortest bonds to their own crystal, and are bonded to the other: 1 Te of Ge₂Sb₂Te₅ (from Sb to Ga)."]}, "run_times": ["structure search with the learned potential PET-MAD and D3 (219 atoms): 481 s on 16 vCPUs (AMD EPYC).", "r²SCAN+rVV10 potentials and edges of a bulk crystal in our DFT code (9 atoms): 9 s on 16 vCPUs (AMD EPYC).", "HSE06 band edges of a bulk crystal in our DFT code (9 atoms): 17 s on 16 vCPUs (AMD EPYC).", "r²SCAN+rVV10 relaxation of a slab in our DFT code, 7 runs (75 to 219 atoms): 72 to 2,952 s each on 16 vCPUs (Intel Xeon).", "r²SCAN+rVV10 single point of a slab in our DFT code, 3 runs (219 atoms): 331 to 1,134 s each on 60 vCPUs (AMD EPYC, Intel Xeon).", "r²SCAN+rVV10 single point of a slab in our DFT code, 4 runs (75 to 144 atoms): 67 to 763 s each on 16 vCPUs (Intel Xeon)."]}